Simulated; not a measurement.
{"material": "epitaxial BaTiO₃ on Ge(001), with 6 added O atoms", "what": "A dielectric film's permittivity, and the inverse capacitance of its ideal interface, calculated in r²SCAN+rVV10", "check_against_measurements": "Neither the interface capacitance nor the permittivity was checked against measurements on such a channel. On six capacitors the same method's interface capacitance failed its check, doing worse than guessing. So it is only this model interface's, and shouldn't be taken for a real device's.", "starting_cell": "A slab has 20 Å of the channel, at r²SCAN's lattice from VASP, under 15 Å of the insulator, in a cell of 65 Å² with vacuum on both sides. Hydrogen closes the channel's back, and one of its deep planes is held. The film's crystal is of the Pm-3m type, strained in the plane by +0.5%. The channel's top atoms form rows of dimers, with half a layer of Ba in their troughs, and the film begins and ends with a plane of its alkaline-earth oxide. The interface has no added oxygen, or one O on each atom of a dimer (four a cell), or one within each dimer too (six). Each was started at three shifts. r²SCAN in our DFT code (PAW, 500 eV) relaxed 9 slabs, to 0.04 eV/Å. The lowest sound one with each amount of oxygen is kept. This one is 0.1 eV above the lowest that was kept, in r²SCAN, with oxygen priced where Ge and quartz-like GeO₂ coexist. The runs that made it aren't among those below.", "relaxation": "r²SCAN+rVV10 in our DFT code relaxed that cell again, to 0.01 eV/Å, on r²SCAN's lattice, at which it leaves the channel in slight tension (about 0.6% in Ge), with no spin and with only its lowest 3 Å held. No atom moved more than 0.41 Å. It wasn't searched for unstable modes.", "warnings": ["The channel is only about 2 to 3 nm thick, so it is a quantum well and not a wafer's inversion layer. The inverse capacitance includes the carriers' depth in it, and so depends on its thickness, on their sign and density, and on whether the interface holds them. In many such cells they spread through the whole well.", "The k-mesh is too coarse to resolve the subbands away from Γ, or any other valleys, and there is no spin–orbit coupling. Neither effect was tested."], "definitions": "The permittivity is along the film's normal. For a film of thickness t, 1/C per area is t/(ε ε₀) plus this one interface's inverse capacitance, and a capacitor's other interface adds its own. t counts from an arbitrary plane between the two sides, at the height 27.39 Å in the structure below, and each Å by which that plane is moved into the film adds 11.29/ε m²/F. A negative value only means that the film acts thinner than t. The added oxide thickness is the same quantity in Å of SiO₂. The channel's quantum capacitance is left out, and is a further term in series, which can be far larger.", "with_relaxed_ions": {"method": "r²SCAN+rVV10, on 3×3 k-points with 0.026 eV of Fermi–Dirac smearing. A charged sheet over the film draws in 3×10¹² holes per cm², and the values come from a straight line through the potential's change in the film. The ions relax in its field, at 0 K, with the film free along its normal and in shear but clamped in its plane. Constant forces cancel those that the first relaxation left.", "program": "Our DFT code (PAW, 500 eV)", "known_error": "The inverse capacitance depends on the model by several m²/F. Two of CaF₂ on Si(111), with 20 and 30 Å of Si, differ by 3.2. Four of SiO₂ on Si(001), with different bonding, were nearly 5 apart in a trial, which missed our bar of 2.9. The permittivity's error is unknown here. In thicker, unstrained crystalline films on metals it was a median of 4% from measurements, but four of five above 30 were 18 to 110% too high.", "warnings": ["Some of these results are doubtful; see the notes after them."], "why_null": "The film is too thin or uneven for one permittivity, which varies by 403% in its middle.", "errors_from_the_lines_bend_and_any_leak_alone": {"permittivity": 3000.0, "inverse_capacitance_m2_per_F": 0.6}, "static_permittivity": null, "inverse_interface_capacitance_m2_per_F": 5.9, "added_oxide_thickness_A": 2.0, "notes_on_the_results": {"warnings": ["The gate stack's results may be inaccurate because the permittivity varies by 403.3% near the middle of the film. Use a thicker film of one material.", "So high a permittivity rests on a soft mode, and is very sensitive to the lattice and the temperature."]}}, "with_frozen_ions": {"method": "r²SCAN+rVV10, on 3×3 k-points with 0.026 eV of Fermi–Dirac smearing. A charged sheet over the film draws in 3×10¹² holes per cm², and the values come from a straight line through the potential's change in the film. The ions are frozen.", "program": "Our DFT code (PAW, 500 eV)", "known_error": "The inverse capacitance depends on the model by several m²/F. Two of CaF₂ on Si(111), with 20 and 30 Å of Si, differ by 3.2. Four of SiO₂ on Si(001), with different bonding, were nearly 5 apart in a trial, which missed our bar of 2.9. The permittivity's error is unknown here. In thicker, unstrained crystalline films on metals it was 5% too high on average.", "warnings": ["Some of these results are doubtful; see the notes after them."], "errors_from_the_lines_bend_and_any_leak_alone": {"permittivity": 0.08, "inverse_capacitance_m2_per_F": 0.2}, "electronic_permittivity": 5.73, "inverse_interface_capacitance_m2_per_F": 8.1, "added_oxide_thickness_A": 2.8, "notes_on_the_results": {"warnings": ["The gate stack's results may be inaccurate because the permittivity varies by 1.5% near the middle of the film. Use a thicker film of one material."]}}, "structure": {"about": "As relaxed above.", "cell_in_the_plane_A": [[8.033, 0.0], [0.0, 8.033]], "symbols": "Ge Ge Ge Ge Ge Ge Ge Ge Ge Ge Ge Ge Ge Ge Ge Ge Ge Ge Ge Ge Ge Ge Ge Ge Ge Ge Ge Ge Ge Ge Ge Ge Ge Ge Ge Ge Ge Ge Ge Ge Ge Ge Ge Ge Ge Ge Ge Ge Ge Ge Ge Ge Ge Ge Ge Ge Ge Ge Ge Ge H H H H H H H H O O O O O O Ba Ba O O O Ba O Ba Ba Ba Ti Ti O O Ti O Ti O O O O O O O O Ba O Ba Ba Ba Ti Ti O O Ti O Ti O O O O O O O O Ba O Ba Ba Ba Ti Ti O O Ti O Ti O O O O O O O O Ba O Ba Ba Ba", "positions_A": "0.35 4.02 27.10; 0.35 0.00 27.10; 3.67 0.00 27.10; 3.67 4.02 27.10; 0.03 6.03 25.72; 0.03 2.01 25.72; 3.99 6.03 25.72; 3.99 2.01 25.72; 2.01 6.03 24.28; 2.01 2.01 24.28; 6.03 6.03 24.35; 6.03 2.01 24.35; 2.01 4.02 22.88; 2.01 0.00 22.88; 6.02 0.00 22.94; 6.02 4.02 22.94; -0.01 4.02 21.50; -0.01 0.00 21.50; 4.03 0.00 21.50; 4.03 4.02 21.50; -0.01 6.03 20.10; -0.01 2.01 20.10; 4.03 6.03 20.10; 4.03 2.01 20.10; 2.01 6.03 18.70; 2.01 2.01 18.70; 6.02 6.03 18.68; 6.02 2.01 18.68; 2.01 4.02 17.29; 2.01 0.00 17.29; 6.02 0.00 17.28; 6.02 4.02 17.28; 0.00 4.02 15.88; 0.00 0.00 15.88; 4.01 0.00 15.88; 4.01 4.02 15.88; 0.00 6.03 14.47; 0.00 2.01 14.47; 4.01 6.03 14.47; 4.01 2.01 14.47; 2.01 6.03 13.06; 2.01 2.01 13.06; 6.02 6.03 13.07; 6.02 2.01 13.07; 2.01 4.02 11.66; 2.01 0.00 11.66; 6.02 0.00 11.66; 6.02 4.02 11.66; 0.00 4.02 10.25; 0.00 0.00 10.25; 4.02 0.00 10.25; 4.02 4.02 10.25; 0.00 6.03 8.85; 0.00 2.01 8.85; 4.02 6.03 8.85; 4.02 2.01 8.85; 2.01 6.02 7.47; 2.01 2.01 7.47; 6.02 6.02 7.47; 6.02 2.01 7.47; 2.01 4.83 6.50; 2.01 7.22 6.50; 2.01 3.21 6.50; 2.01 0.81 6.50; 6.02 4.83 6.50; 6.02 7.22 6.50; 6.02 0.81 6.50; 6.02 3.21 6.50; -0.45 4.02 28.63; -0.45 0.00 28.63; 4.47 0.00 28.63; 4.47 4.02 28.63; 2.01 4.02 27.68; 2.01 0.00 27.68; 6.03 6.03 28.90; 6.02 2.01 28.90; 5.98 6.03 43.28; 6.02 2.02 43.28; 1.96 5.99 43.27; 3.97 4.00 43.22; 2.00 1.97 43.27; 3.97 -0.02 43.22; 8.02 4.00 43.22; 8.02 -0.02 43.22; 6.04 5.97 41.40; 5.96 1.95 41.40; 6.00 4.03 41.36; 6.00 0.02 41.36; 2.02 6.05 41.36; 3.96 6.01 41.37; 1.94 2.03 41.37; 4.03 2.00 41.37; 1.98 3.97 41.37; 1.98 -0.05 41.37; 7.97 6.01 41.37; 8.03 1.99 41.37; 5.97 6.03 39.32; 6.02 2.02 39.32; 1.96 5.99 39.36; 3.99 4.00 39.33; 2.00 1.97 39.37; 3.99 -0.01 39.33; 8.01 4.00 39.33; 8.01 -0.01 39.33; 6.07 5.94 37.39; 5.93 1.93 37.39; 6.00 4.05 37.35; 6.00 0.04 37.35; 2.06 6.09 37.35; 3.94 6.01 37.36; 1.91 2.07 37.35; 4.04 2.00 37.36; 1.98 3.95 37.38; 1.98 -0.06 37.38; 7.95 6.02 37.36; 8.05 2.00 37.37; 5.97 6.02 35.34; 6.00 2.00 35.34; 1.95 5.99 35.42; 4.01 4.02 35.39; 1.99 1.97 35.42; 4.01 0.00 35.38; 8.01 4.02 35.38; 8.01 0.00 35.39; 6.06 6.09 33.36; 6.06 2.08 33.36; 5.98 3.96 33.32; 5.98 -0.06 33.32; 2.05 6.06 33.36; 3.95 6.00 33.37; 2.05 2.05 33.36; 3.96 1.98 33.37; 1.97 3.97 33.41; 1.97 -0.05 33.41; 7.95 6.00 33.36; 7.96 1.98 33.36; 5.97 5.99 31.37; 5.98 1.97 31.37; 1.96 5.99 31.51; 3.93 4.03 31.45; 1.97 1.98 31.51; 3.93 0.01 31.45; 8.12 4.03 31.46; 8.12 0.01 31.46"}, "run_times": ["r²SCAN+rVV10 relaxation of the stack in our DFT code (144 atoms): 659 s on 32 vCPUs (AMD EPYC).", "r²SCAN+rVV10 gating of the stack with frozen ions in our DFT code (144 atoms): 409 s on 32 vCPUs (AMD EPYC).", "r²SCAN+rVV10 gating of the stack with relaxed ions in our DFT code (144 atoms): 3,777 s on 60 vCPUs (Intel Xeon)."]}